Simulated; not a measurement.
{"material": "P-6m2 TaN(11-20) on R-3m B(10-11)", "family": "metals on semiconductors and insulators", "design": {"substrate": "B", "film": "TaN P-6m2", "fit": 1}, "method": "One abrupt interface between two stoichiometric slabs in vacuum, at 0 K, with the film strained to the substrate. Indices are on the axes of each space group's standard setting. Each crystal was relaxed beforehand in r²SCAN+rVV10 in VASP. The learned potential PET-MAD ranked its faces and endings, and with D3 chose the arrangement, and but for magnetic metals and some other magnets set the film's thinning and inner displacements and each slab's far face, which DFT holds as they are. r²SCAN+rVV10 in our DFT code (PAW, 480 eV, dipole correction) relaxed up to 6 Å on each side of the interface, and the same atoms of each slab alone, for up to three pairs of endings. The values are those of the pair with the highest work of separation less the cost of its two cuts, which is the potential's less what the bare slabs gain in DFT. Band edges are those of the unstrained bulk crystals in HSE06, plus any spin–orbit shift from r²SCAN in VASP, lined up by the atoms' potentials in each slab's middle, and followed to the interface along any field there.", "check_against_measurements": {"summary": "The barriers were compared with published measurements on 249 pairs, whatever face was measured and with a pair's two barriers related by its measured gap, and were 0.45 eV off for electrons and 0.53 for holes (root mean square), with the largest misses on wide gaps. Their differences between two substrates under one metal beat predicting none, though for electrons only narrowly without the gaps of over 5 eV, but those between two metals on one substrate didn't: they were 0.44 eV off against 0.38, though 70% of those measured at 0.2 eV or more had the right sign. The works were compared with those of 62 pairs, mostly from liquid drops on ceramics or glass and then raised by 28% (the median by which the solid metals' calculated surface energies exceed their liquids' measured surface tensions), and were 0.76 J/m² too high on average, most of all on nitrides, SiC and diamond, and their differences were worse than predicting none (1.04 against 0.54 J/m²). The dipole is unchecked. Where two metals' barriers were calculated to differ by 0.65 eV or more, the measured difference was typically a third of that, so a ranking of metals is the calculation's, and may not hold in real contacts. The 25 electron barriers that were calculated at 0.6 eV or less, with 1.5 eV or more for holes, were 0.5 eV too low on average. About a fifth of the library was added after this comparison: most of its magnets, ordered alloys and semimetals, every crystal of over 24 atoms, and those with Pr, Nd or a noble gas. Eleven electron barriers with those metals, seven of them Cr's, were then 0.77 eV off, or 0.43 without Cr on BN, which was 2.2 eV too low. Three more were stopped unfinished.", "properties": {"electron barrier": {"bar": "missed, with an error in a change of substrate of 0.63 eV, against a bar of 0.40 and 1.31 for predicting no change", "least_change_taken_as_resolved": "0.65 eV"}, "hole barrier": {"bar": "missed, with an error in a change of substrate of 0.80 eV, against a bar of 0.40 and 1.71 for predicting no change", "least_change_taken_as_resolved": "0.8 eV"}}, "failed": {"a barrier's change between two metals on one substrate": "an error of 0.44 eV, against a bar of 0.40 and 0.38 for predicting no change", "work of separation": "an error in a change of 1.04 J/m², against a bar of 0.45 and 0.54 for predicting no change"}}, "known_limit": "Against measurements of liquid metals on crystals with a gap, this method's works of separation did worse than predicting no change. They are those of ideal, clean faces, and can be many times the measured ones, above all on diamond, SiC and nitrides. Our DFT code often warns that a k-mesh, which is shifted off Γ, lacks the crystal's symmetry. For 107 bulk crystals with that warning, the HSE06 gaps were within 0.1 eV of VASP's. Its effect on the slabs is untested.", "warnings": ["Nothing tests how far the two crystals would react in time, or whether this interface could be grown. Other faces, endings or oxygen contents can give very different values."], "caution": "Some of these results are doubtful; see the notes after them.", "substrate": {"formula": "B", "space_group": "R-3m", "lattice_lengths_A": [4.896, 4.896, 12.508], "face": "(10-11)", "cells_in_the_ending": 1, "outer_planes_before_relaxing": "B₂, B₂ at 0.6 Å, B₄ at 1.5 Å, B₂ at 2.4 Å", "hse06_gap_eV": 2.05, "r2scan_rvv10_gap_without_spin_orbit_coupling_eV": 1.59, "spin_orbit_coupling_included": false, "bare_ionisation_energy_eV": 5.29, "bare_electron_affinity_eV": 3.23}, "film": {"formula": "TaN", "space_group": "P-6m2", "lattice_lengths_A": [2.931, 2.931, 2.881], "face": "(11-20)", "cells_in_the_ending": 1, "outer_planes_before_relaxing": "TaN, TaN at 1.5 Å, TaN at 2.9 Å", "on_the_relaxed_bare_face": "each element's outermost atom lies at a depth of 0.0 Å for Ta and 0.1 Å for N", "note": "The lattice lengths are the unstrained crystal's, and the bare levels the strained film's.", "bare_work_function_eV": 4.72}, "fit": "3 cells of TaN(11-20) on 2 of B(10-11), with [1-100] along [1-10-1], in 43.1 Å² and 144 atoms; the film is strained by +0.8% and −2.5% in the plane and +0.5% along its normal", "values": {"electron_barrier_eV": 1.32, "hole_barrier_eV": 0.74, "work_of_separation_J_per_m2": 4.0, "shortest_distance_across_A": 1.49, "interface_dipole_eV": 0.17}, "standard_errors": {}, "definitions": {"electron_barrier_eV": "The substrate's conduction edge less the Fermi level.", "hole_barrier_eV": "The Fermi level less the substrate's valence edge.", "work_of_separation_J_per_m2": "The energy to part the interface into two relaxed slabs, with the film still strained.", "shortest_distance_across_A": "The shortest distance between an atom of the substrate and one of the film.", "interface_dipole_eV": "How far joining raises the film's levels against the substrate's, from where a common vacuum level puts them."}, "search": ["the learned potential PET-MAD, with D3's dispersion, relaxed 32 placings, and has a work of separation of 4.23 J/m² for this one", "B ends, before relaxing and in one cell of its face, in B₂, B₂ at 0.6 Å, B₄ at 1.5 Å, B₂ at 2.4 Å", "TaN ends, before relaxing and in one cell of its face, in TaN, TaN at 1.5 Å, TaN at 2.9 Å"], "other_endings": [], "bonding": "shortest distance across 1.49 Å (N–B, the film's atom first); contacts within 1.17 times their covalent radii and 0.7 Å of both atoms' shortest: N–B 4.6 per nm² at 1.49–1.59 Å, Ta–B 16.2 per nm² at 2.17–2.85 Å", "structure": {"cell_A": [[2.448, 4.403, 0.0], [-7.344, 4.403, 0.0], [0.0, 0.0, 40.32]], "symbols": "B B B B B B B B B B B B B B B B B B B B B B B B B B B B B B B B B B B B B B B B B B B B B B B B B B B B B B B B B B B B B B B B B B B B B B B B B B B B B B B B B B B B B B B B B B B B B B B B Ta N Ta N Ta N Ta N Ta N Ta N Ta N Ta N Ta N Ta N Ta N Ta N Ta N Ta N Ta N Ta N Ta N Ta N Ta N Ta N Ta N Ta N Ta N Ta N", "substrate_atoms": 96, "positions_from_the_learned_potential_A": [[-4.89, 5.48, 6.94], [-4.89, 7.08, 6.99], [0.9, 1.88, 7.37], [-0.9, 1.88, 7.37], [-5.79, 4.81, 8.23], [-4.01, 4.81, 8.23], [-1.57, 3.31, 8.3], [1.57, 3.31, 8.3], [-1.0, 1.84, 9.16], [1.01, 1.84, 9.16], [-4.9, 5.31, 9.65], [-4.9, 7.1, 9.74], [0.0, 2.36, 10.77], [0.0, 4.17, 10.86], [-1.44, 3.22, 11.35], [1.44, 3.22, 11.35], [-0.87, 1.75, 12.19], [0.87, 1.75, 12.19], [-4.03, 4.65, 12.27], [-5.77, 4.65, 12.27], [1.44, 3.18, 13.12], [-1.44, 3.18, 13.12], [0.0, 2.24, 13.62], [-0.0, 4.02, 13.71], [-4.9, 8.14, 14.77], [-0.0, 1.12, 14.86], [-3.89, 4.58, 15.36], [-5.9, 4.58, 15.36], [1.58, 3.11, 16.21], [-1.58, 3.11, 16.21], [0.87, 1.61, 16.29], [-0.87, 1.61, 16.29], [-5.9, 4.54, 17.14], [-3.89, 4.54, 17.14], [-4.9, 8.02, 17.62], [0.0, 1.01, 17.7], [-4.93, 5.09, 18.71], [-4.91, 6.89, 18.85], [-6.37, 5.98, 19.25], [-3.48, 5.9, 19.29], [-5.81, 4.48, 20.09], [-4.11, 4.45, 20.2], [-1.63, 2.97, 20.3], [1.6, 2.96, 20.36], [-3.29, 5.87, 21.0], [0.77, 1.44, 20.91], [-5.17, 5.01, 21.54], [-4.5, 6.84, 21.75], [0.0, 5.48, 6.94], [-2.45, 2.67, 6.99], [-1.55, 6.28, 7.37], [-3.35, 6.28, 7.37], [-0.89, 4.81, 8.23], [0.89, 4.81, 8.23], [-4.02, 7.72, 8.3], [-3.32, 3.31, 8.3], [-3.45, 6.24, 9.16], [-1.44, 6.24, 9.16], [-0.0, 5.31, 9.65], [-2.45, 2.69, 9.74], [-2.45, 6.77, 10.77], [-4.9, 4.17, 10.86], [-3.89, 7.62, 11.35], [-3.45, 3.22, 11.35], [-3.32, 6.16, 12.19], [-1.58, 6.16, 12.19], [0.87, 4.65, 12.27], [-0.87, 4.65, 12.27], [-3.45, 3.18, 13.12], [-3.89, 7.58, 13.12], [-2.45, 6.64, 13.62], [-4.9, 4.02, 13.71], [-2.45, 3.74, 14.77], [-2.45, 5.53, 14.86], [1.0, 4.58, 15.36], [-1.0, 4.58, 15.36], [-3.32, 3.11, 16.21], [-4.03, 7.52, 16.21], [-1.58, 6.01, 16.29], [-3.32, 6.01, 16.29], [-1.0, 4.54, 17.14], [1.0, 4.54, 17.14], [-2.45, 3.58, 17.62], [-2.45, 5.39, 17.73], [0.04, 5.04, 18.8], [-2.45, 2.46, 18.85], [-1.41, 5.88, 19.33], [-1.01, 1.56, 19.4], [-0.84, 4.44, 20.26], [0.89, 4.46, 20.26], [-3.99, 7.35, 20.22], [-3.39, 2.94, 20.23], [-1.0, 1.57, 21.2], [-1.54, 5.85, 21.07], [0.09, 4.98, 21.74], [-2.62, 2.36, 21.68], [2.1, 4.29, 33.38], [-5.73, 4.84, 33.33], [0.83, 1.97, 32.04], [-4.47, 7.12, 32.02], [2.06, 4.18, 30.52], [-5.69, 4.92, 30.5], [0.83, 1.98, 29.06], [-4.47, 7.11, 29.06], [2.06, 4.17, 27.56], [-5.71, 4.92, 27.59], [0.83, 1.98, 26.08], [-4.48, 7.12, 26.11], [2.05, 4.2, 24.54], [-5.71, 4.93, 24.63], [0.88, 1.98, 23.08], [-4.47, 7.13, 23.21], [-2.8, 7.22, 33.38], [-3.29, 3.38, 33.33], [-4.07, 4.9, 32.04], [-2.03, 5.66, 32.02], [-2.84, 7.12, 30.52], [-3.24, 3.45, 30.5], [-4.06, 4.91, 29.06], [-2.02, 5.64, 29.06], [-2.84, 7.11, 27.59], [-3.25, 3.44, 27.6], [-4.07, 4.92, 26.15], [-2.03, 5.64, 26.18], [-2.83, 7.11, 24.66], [-3.23, 3.43, 24.7], [-3.98, 4.96, 23.31], [-2.04, 5.56, 23.5], [-0.35, 5.76, 33.38], [-0.84, 1.91, 33.33], [-1.62, 3.44, 32.04], [0.42, 4.19, 32.02], [-0.39, 5.65, 30.52], [-0.8, 1.98, 30.5], [-1.62, 3.45, 29.06], [0.42, 4.17, 29.06], [-0.38, 5.64, 27.59], [-0.79, 1.97, 27.58], [-1.61, 3.44, 26.14], [0.44, 4.18, 26.1], [-0.4, 5.65, 24.66], [-0.79, 1.99, 24.58], [-1.58, 3.53, 23.23], [0.37, 4.22, 23.08]], "relaxed_positions_A": [[-4.89, 5.48, 6.94], [-4.89, 7.08, 6.99], [0.9, 1.88, 7.37], [-0.9, 1.88, 7.37], [-5.79, 4.81, 8.23], [-4.01, 4.81, 8.23], [-1.57, 3.31, 8.3], [1.57, 3.31, 8.3], [-1.0, 1.84, 9.16], [1.01, 1.84, 9.16], [-4.9, 5.31, 9.65], [-4.9, 7.1, 9.74], [0.0, 2.36, 10.77], [0.0, 4.17, 10.86], [-1.44, 3.22, 11.35], [1.44, 3.22, 11.35], [-0.87, 1.75, 12.19], [0.87, 1.75, 12.19], [-4.03, 4.65, 12.27], [-5.77, 4.65, 12.27], [1.44, 3.18, 13.12], [-1.44, 3.18, 13.12], [0.0, 2.24, 13.62], [0.0, 4.02, 13.71], [-4.9, 8.14, 14.77], [0.0, 1.12, 14.86], [-3.89, 4.58, 15.36], [-5.9, 4.58, 15.36], [1.58, 3.11, 16.21], [-1.58, 3.11, 16.21], [0.87, 1.61, 16.29], [-0.87, 1.61, 16.29], [-5.9, 4.54, 17.14], [-3.89, 4.54, 17.14], [-4.9, 8.01, 17.64], [-0.0, 0.99, 17.71], [-4.94, 5.11, 18.74], [-4.93, 6.91, 18.88], [-6.39, 6.0, 19.3], [-3.5, 5.91, 19.33], [-5.82, 4.49, 20.13], [-4.11, 4.46, 20.2], [-1.64, 3.01, 20.35], [1.59, 3.0, 20.36], [-3.32, 5.87, 21.06], [0.82, 1.48, 20.98], [-5.14, 4.99, 21.58], [-4.59, 6.8, 21.82], [0.0, 5.48, 6.94], [-2.45, 2.67, 6.99], [-1.55, 6.28, 7.37], [-3.35, 6.28, 7.37], [-0.89, 4.81, 8.23], [0.89, 4.81, 8.23], [-4.02, 7.72, 8.3], [-3.32, 3.31, 8.3], [-3.45, 6.24, 9.16], [-1.44, 6.24, 9.16], [-0.0, 5.31, 9.65], [-2.45, 2.69, 9.74], [-2.45, 6.77, 10.77], [-4.9, 4.17, 10.86], [-3.89, 7.62, 11.35], [-3.45, 3.22, 11.35], [-3.32, 6.16, 12.19], [-1.58, 6.16, 12.19], [0.87, 4.65, 12.27], [-0.87, 4.65, 12.27], [-3.45, 3.18, 13.12], [-3.89, 7.58, 13.12], [-2.45, 6.64, 13.62], [-4.9, 4.02, 13.71], [-2.45, 3.74, 14.77], [-2.45, 5.53, 14.86], [1.0, 4.58, 15.36], [-1.0, 4.58, 15.36], [-3.32, 3.11, 16.21], [-4.03, 7.52, 16.21], [-1.58, 6.01, 16.29], [-3.32, 6.01, 16.29], [-1.0, 4.54, 17.14], [1.0, 4.54, 17.14], [-2.44, 3.59, 17.64], [-2.44, 5.38, 17.75], [0.05, 5.09, 18.84], [-2.43, 2.48, 18.88], [-1.4, 5.9, 19.35], [-1.0, 1.58, 19.46], [-0.85, 4.49, 20.31], [0.88, 4.51, 20.34], [-4.02, 7.36, 20.29], [-3.39, 2.95, 20.24], [-1.0, 1.61, 21.27], [-1.58, 5.89, 21.1], [0.09, 5.02, 21.84], [-2.68, 2.45, 21.75], [2.08, 4.2, 33.52], [-5.75, 4.76, 33.47], [0.8, 1.88, 32.18], [-4.49, 7.04, 32.15], [2.03, 4.1, 30.66], [-5.71, 4.83, 30.64], [0.81, 1.89, 29.2], [-4.49, 7.02, 29.19], [2.03, 4.09, 27.69], [-5.72, 4.83, 27.72], [0.81, 1.89, 26.21], [-4.5, 7.03, 26.22], [2.02, 4.09, 24.67], [-5.72, 4.82, 24.75], [0.84, 1.82, 23.23], [-4.52, 7.02, 23.29], [-2.82, 7.14, 33.52], [-3.31, 3.29, 33.47], [-4.09, 4.82, 32.18], [-2.05, 5.57, 32.15], [-2.86, 7.03, 30.66], [-3.26, 3.36, 30.64], [-4.08, 4.83, 29.2], [-2.05, 5.55, 29.19], [-2.87, 7.03, 27.72], [-3.27, 3.36, 27.74], [-4.09, 4.82, 26.27], [-2.04, 5.57, 26.29], [-2.86, 7.0, 24.77], [-3.27, 3.32, 24.83], [-3.98, 4.8, 23.4], [-2.06, 5.42, 23.61], [-0.37, 5.67, 33.52], [-0.86, 1.82, 33.47], [-1.64, 3.35, 32.18], [0.4, 4.1, 32.15], [-0.41, 5.57, 30.66], [-0.82, 1.9, 30.64], [-1.64, 3.36, 29.2], [0.4, 4.09, 29.19], [-0.41, 5.56, 27.73], [-0.81, 1.89, 27.71], [-1.63, 3.35, 26.28], [0.42, 4.1, 26.22], [-0.43, 5.56, 24.8], [-0.81, 1.87, 24.72], [-1.58, 3.41, 23.41], [0.34, 4.17, 23.15]], "largest_force_eV_per_A": 0.059}, "notes_on_the_results": {"warnings": ["Alone, the slab of B has states deep in its gap, as a face that isn't fully reconstructed does. Its bare levels, the dipole and the work may therefore be far from a real surface's, and so may the line-up where the crystals hardly bond."]}, "run_times": ["structure search with the learned potential PET-MAD and D3 (144 atoms): 294 s on 16 vCPUs (AMD EPYC).", "r²SCAN+rVV10 potentials and edges of a bulk crystal in our DFT code (12 atoms): 4 s on 16 vCPUs (AMD EPYC).", "HSE06 band edges of a bulk crystal in our DFT code (12 atoms): 7 s on 16 vCPUs (Intel Xeon).", "r²SCAN+rVV10 relaxation of a slab in our DFT code, 3 runs (48 to 144 atoms): 56 to 542 s each on 16 vCPUs (AMD EPYC, Intel Xeon).", "r²SCAN+rVV10 single point of a slab in our DFT code, 3 runs (48 to 144 atoms): 24 to 152 s each on 16 vCPUs (AMD EPYC)."]}